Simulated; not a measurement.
{"formula": "CuCo4AlSe8", "space_group": "F-43m", "property": "orbital make-up of the electronic states", "method": {"name": "r²SCAN, with Löwdin's projections of the states", "program": "our DFT code", "known_error": "In our tests on 61 crystals, our DFT code and VASP agreed within 0.05 eV on a centre and 1 point on a share nine times in ten, but another choice of orbitals often changes a share by 10 to 60% of itself, and typically moves a centre by 0.1 eV, or by 0.3 for an early metal's d and 0.7 for a metal's p."}, "notes": ["Our DFT code projects the states on free atoms' orbitals, made orthogonal by Löwdin's method, and our own script averages over energy, so counts and shares are approximate.", "A shell's centre is the mean energy of the middle 80% of its filled states, over all its element's atoms, and its marks are the means around their 10% and 90% points. Its count includes its share of the bonds, so a formally empty shell has one too.", "Energies are from the valence-band top, and states are counted down to −12 eV, or −17 for Al 3p and Se 4p. A shell may have gaps between its marks, so its centre is a mean and needn't be a level. Weight in a distant band can pull a mark far out, and the centre too.", "The shares of the highest filled and the lowest empty state are means over any states that are degenerate with them. Those within 0.3 eV can differ, since a flatter band nearby can outweigh that state.", "The rest of the states lies in shells that aren't named, such as most elements' outer s, or in no orbital, as between the atoms. Most metals' empty p shells aren't projected on, so their neighbours' counts and shares take in part of that weight.", "These states are calculated without spin–orbit coupling, which would split Se 4p.", "The remaining notes are on the crystal's structure and ground state.", "r²SCAN puts Cu's and Ag's filled d levels too high, so such a compound's gap is typically 0.6 to 1.1 eV too narrow, and can close."], "structure": {"cell": {"a": 10.072}, "sites": [["Cu", "4a", 0, 0, 0], ["Co", "16e", 0.6278, 0.6278, 0.6278], ["Al", "4c", 0.25, 0.25, 0.25], ["Se", "16e", 0.3876, 0.3876, 0.3876], ["Se", "16e", 0.8614, 0.8614, 0.8614]], "relaxed_in": "r²SCAN", "starting_structure": "a guess, made by putting other elements into a structure that a learned potential had relaxed, and scaling its cell"}, "values": {"filled_shells": {"Cu 3d": {"electrons_per_atom": 9.7, "centre_eV": -2.26, "lower_mark_eV": -3.7, "upper_mark_eV": -1.2}, "Co 3d": {"electrons_per_atom": 7.7, "centre_eV": -1.68, "lower_mark_eV": -3.8, "upper_mark_eV": -0.7}, "Al 3p": {"electrons_per_atom": 1.7, "centre_eV": null, "lower_mark_eV": null, "upper_mark_eV": -1.5}, "Se 4p": {"electrons_per_atom": 4.5, "centre_eV": -3.65, "lower_mark_eV": -6.0, "upper_mark_eV": -1.0}}, "shares_within_0.3_eV_of_the_valence_band_top_percent": {"Se 4p": 55, "Co 3d": 35, "Cu 3d": 6, "Al 3p": 1, "the rest": 4}, "shares_within_0.3_eV_of_the_conduction_band_bottom_percent": {"Co 3d": 58, "Se 4p": 24, "Al 3p": 5, "Cu 3d": 2, "the rest": 11}, "shares_of_the_highest_filled_state_percent": {"Se 4p": 81, "Cu 3d": 8, "Co 3d": 6, "the rest": 4}, "shares_of_the_lowest_empty_state_percent": {"Co 3d": 61, "Se 4p": 20, "Al 3p": 7, "Cu 3d": 2, "the rest": 11}}, "ground_state": {"method": "r²SCAN", "program": "our DFT code", "energy_above_hull_meV_per_atom": 16, "magnetic_order": "none"}, "notes_on_the_results": {"notes": ["Part of Al 3p lies far down, among the s bands, which pull its lower mark down to −14.0 eV, and can pull its centre too, which comes out at −6.84 eV, so neither is given as a value."]}, "run_times": {"this_property": ["Our DFT code, r²SCAN single point with density of states (14 atoms, 5×5×5 k-mesh, 10×10×10 k-mesh for the density of states): 20 s on 16 vCPUs (AMD EPYC)."]}}